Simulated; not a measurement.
{"property": "how strain changes a point defect's energies", "host": "monoclinic HfO2", "formula": "HfO2", "defect": "a vacancy of Hf paired with a vacancy of O", "symbol": "v_Hf–v_O", "method": "Plane-wave PAW DFT, in a supercell of 144 sites with one k-point away from Γ, Gaussian smearing of 0.01 eV and no symmetry, at 0 K and without vibrations, dispersion or spin–orbit coupling. Each charge starts from its own lowest site, structure and spin, which a search of many sites, rebonded shapes and random moves had found in r²SCAN and HSE06, without strain and with an older build. HSE06 relaxed the atoms to 0.005 eV/Å without strain, and to 0.01 at each strain of the series. DD-r²SCAN and r²SCAN each moved the atoms again, without strain. Each method has its own lattice and elastic constants, and its cutoff's middle is 510 eV in HSE06, 570 eV in DD-r²SCAN and 570 eV in r²SCAN. DD-r²SCAN is a dielectric-dependent global hybrid on r²SCAN, whose 22.0% of exact exchange is the inverse of r²SCAN's optical permittivity. Each relaxed cell was searched for lower electronic states, with an open shell's net spin held. A strained one starts from the unstrained structure and magnetic order, so another form may come lower under strain. Dipoles come from the stress less the perfect supercell's, averaged over the defect's own symmetry. Charged formation energies have Kumagai and Oba's correction, with r²SCAN's static permittivity and its slope in the strain. Their dipoles take the band edge's own slope, in place of the program's estimated offset.", "known_error": "Against measurements, and as a share of their mean size, HSE06 missed the volumes of 12 dopants in Si, Ge, GaAs and diamond by 20% on average, the pressure shifts of 16 levels in Si, Ge, GaAs and InP by 19%, and the traceless dipoles of 6 defects in Si and diamond by 26%, with every clear sign right. Most of those levels' shifts are largely the band's own. No other host was checked, and so no oxide or nitride.", "definitions": "Strain and stress are positive in tension. The conventional cell's a lies along x and its b in the plane of x and y, and tensors are listed as xx, yy, zz, yz, xz and xy. The elastic dipole is minus the formation energy's slope in the strain, with the atoms' chemical potentials fixed. The relaxation volume is that energy's slope in the pressure, where 1 Å³ is 6.24 meV/GPa. It's the crystal's change of volume at a fixed number of sites. An atom's listed neighbours are only its nearest, and may leave out bonds that are over about a tenth longer. So these volumes and the series leave out the new site that a vacancy's atom may take elsewhere, which its formation volume and enthalpy would include. A charged defect's values depend on where its electrons go, and have the Fermi level tied to the valence band's top unless they name the conduction band. Where a strain splits either edge, dipoles and slopes take its mean, while the series takes the highest valence state and the lowest conduction one. Under biaxial strain the crystal is a film on the named plane with a free face, and under uniaxial stress a bar along the named direction with free sides, both by linear elasticity. The values hold only for the printed form and its copies under the host's symmetry. Any form on an unlike site or along an unlike bond wasn't strained, though it can lie close in energy and have slopes of the other sign.", "notes": ["By the search it can also take the charge -4, 0, +1 and +2, at which it wasn't strained.", "All the methods share a supercell and k-point that needn't have the host's symmetry. Where an unpaired electron has nearly equal orbitals to choose from, that can pick one or turn the dipole.", "In DD-r²SCAN the program doubted the state or energy of the charge -3 (lost_charge_order).", "At some strains the program doubted the state or energy of the charge -3 (lost_charge_order)."], "host_crystal": {"space_group": "P2_1/c", "a_b_c_Å": {"HSE06": [5.127, 5.174, 5.302], "DD-r²SCAN": [5.102, 5.164, 5.274], "r²SCAN": [5.113, 5.182, 5.295]}, "β_in_HSE06_degrees": 99.6, "volume_per_atom_Å3": {"HSE06": 11.56, "DD-r²SCAN": 11.42, "r²SCAN": 11.53}, "bulk_modulus_GPa": {"HSE06": 209, "DD-r²SCAN": 202, "r²SCAN": 195}, "elastic_constants_in_HSE06_GPa": {"C11": 358, "C12": 180, "C13": 107, "C15": 45, "C22": 421, "C23": 174, "C25": -9, "C33": 305, "C35": 2, "C44": 97, "C46": -11, "C55": 101, "C66": 141}, "band_gap_eV": {"HSE06": 5.72, "DD-r²SCAN": 6.59, "r²SCAN": 4.59}, "gap_under_pressure_meV_per_GPa": {"HSE06": 0.4, "DD-r²SCAN": 7.8, "r²SCAN": 5.4}, "dipole_to_add_per_unit_charge_for_the_conduction_band_in_HSE06_eV": [0.9, 1.7, -2.1, 0.0, -2.7, 0.0]}, "states": [{"charge": -2, "net_spin_μB": 0, "structure_in_HSE06": {"point_group_within_0.1_Å": "1", "in_words": "A site of Hf, which in the perfect crystal has 7 neighbours at a mean 2.15 Å, is empty, with 6 O at 2.12 to 2.48 Å from its middle. A site of O, which in the perfect crystal has 3 neighbours at a mean 2.08 Å, is empty, with 2 Hf at 2.25 to 2.26 Å from its middle. The host's other largest moves are O by 0.41 Å.", "nearest_atoms_Å": ["O 2.80 0.97 0.91", "O 0.38 -2.08 -0.90", "Hf 2.14 2.21 -0.68", "O -0.08 -1.18 1.86", "Hf 1.56 -0.24 2.15", "O -1.59 1.03 -1.69", "O -2.08 1.14 1.12", "O -2.63 -1.77 1.00", "O -2.13 -1.70 -1.92"]}, "elastic_dipole_eV": {"HSE06": [10.1, 3.8, 1.3, -1.2, -2.6, 0.5], "DD-r²SCAN": [10.7, 3.3, 3.2, -1.3, -2.9, 0.7], "r²SCAN": [9.9, 2.8, 2.3, -1.1, -2.5, 0.7]}, "relaxation_volume_Å3": {"HSE06": 4.3, "DD-r²SCAN": 5.6, "r²SCAN": 5.0}, "relaxation_volume_with_the_Fermi_level_at_the_conduction_band_Å3": {"HSE06": 4.2, "DD-r²SCAN": 3.1, "r²SCAN": 3.3}, "slopes_of_the_formation_energy": {"meV_per_%_of_biaxial_strain": {"(0 0 1)": {"HSE06": -136, "DD-r²SCAN": -118, "r²SCAN": -114}}, "meV_per_%_of_strain_under_uniaxial_stress": {"[1 0 0]": {"HSE06": -98, "DD-r²SCAN": -106, "r²SCAN": -99}}}}, {"charge": -3, "net_spin_μB": 1, "structure_in_HSE06": {"point_group_within_0.04_Å": "1", "in_words": "A site of Hf, which in the perfect crystal has 7 neighbours at a mean 2.15 Å, is empty, with 6 O at 2.17 to 2.46 Å from its middle. A site of O, which in the perfect crystal has 3 neighbours at a mean 2.08 Å, is empty, with 2 Hf at 2.10 to 2.16 Å from its middle. The host's other largest moves are O by 0.31 Å. The largest moments, in μB, are 0.40 on Hf and 0.32 on Hf.", "nearest_atoms_Å": ["Hf 2.36 1.86 -0.09", "O 1.28 -1.84 0.60", "Hf -0.18 1.40 -2.27", "O 0.22 0.07 2.30", "O -1.33 -2.35 -1.21", "O -1.74 0.41 -1.39", "O -1.83 -2.43 1.63", "O -2.38 0.49 1.50"]}, "elastic_dipole_eV": {"HSE06": [15.8, 2.4, 3.1, 0.5, -2.2, 0.0], "DD-r²SCAN": [17.3, 2.0, 6.8, 0.5, -3.0, -0.1], "r²SCAN": [16.0, 1.7, 5.4, 0.4, -2.5, 0.0]}, "relaxation_volume_Å3": {"HSE06": 6.5, "DD-r²SCAN": 9.3, "r²SCAN": 8.4}, "relaxation_volume_with_the_Fermi_level_at_the_conduction_band_Å3": {"HSE06": 6.3, "DD-r²SCAN": 5.6, "r²SCAN": 5.7}, "slopes_of_the_formation_energy": {"meV_per_%_of_biaxial_strain": {"(0 0 1)": {"HSE06": -161, "DD-r²SCAN": -137, "r²SCAN": -133}}, "meV_per_%_of_strain_under_uniaxial_stress": {"[1 0 0]": {"HSE06": -155, "DD-r²SCAN": -176, "r²SCAN": -161}}}}], "levels": [{"transition": "(-2/-3)", "notes": ["These charges' lowest forms are different centres, on unlike sites, along unlike axes or with their parts exchanged. So this level and its shifts hold only if the defect can move from one to the other."], "above_the_valence_band_eV": {"HSE06": 5.14, "DD-r²SCAN": 5.56, "r²SCAN": 4.3}, "growth_of_its_distance_from_the_valence_band_meV_per_GPa": {"HSE06": 14, "DD-r²SCAN": 23, "r²SCAN": 21}, "growth_of_its_distance_from_the_conduction_band_meV_per_GPa": {"HSE06": -13, "DD-r²SCAN": -15, "r²SCAN": -16}}], "agreement_of_the_methods": "Each of the defect's volumes and slopes has 3 methods. Of the 10 that aren't close to zero, they agree on every sign, and their range is a median 17% of the largest size. They agree on the order of the charges' volumes.", "series_in_HSE06": {"hydrostatic_pressure": {"volume_change_%": [-1.5, 0.0, 1.5], "pressure_GPa": [3.05, 0.0, -3.16], "band_gap_eV": [5.732, 5.718, 5.723], "charge_-2": {"change_in_formation_energy_meV": [92, 0, -78], "mean_distance_from_an_empty_site_of_Hf_to_its_neighbours_Å": [2.319, 2.341, 2.365], "mean_distance_from_an_empty_site_of_O_to_its_neighbours_Å": [2.245, 2.254, 2.267]}, "charge_-3": {"change_in_formation_energy_meV": [149, 0, -110], "mean_distance_from_an_empty_site_of_Hf_to_its_neighbours_Å": [2.326, 2.347, 2.373], "mean_distance_from_an_empty_site_of_O_to_its_neighbours_Å": [2.119, 2.132, 2.147]}, "(-2/-3)_between_different_centres_above_the_valence_band_eV": [5.2, 5.144, 5.112]}, "biaxial_strain_on_(0 0 1)": {"strain_%": [-2.0, -1.0, 0.0, 1.0, 2.0], "stress_GPa": [-8.91, -4.41, 0.0, 4.24, 8.28], "volume_change_per_unit_strain": 1.08, "band_gap_eV": [5.882, 5.782, 5.718, 5.67, 5.63], "rise_of_the_valence_top_beyond_its_mean_slope_meV": [-37, -8, 0, -7, -28], "charge_-2": {"change_in_formation_energy_meV": [239, 126, 0, -146, -313], "mean_distance_from_an_empty_site_of_Hf_to_its_neighbours_Å": [2.304, 2.322, 2.341, 2.36, 2.378], "mean_distance_from_an_empty_site_of_O_to_its_neighbours_Å": [2.224, 2.239, 2.254, 2.268, 2.281]}, "charge_-3": {"change_in_formation_energy_meV": [282, 147, 0, -160, -330], "mean_distance_from_an_empty_site_of_Hf_to_its_neighbours_Å": [2.303, 2.325, 2.347, 2.369, 2.389], "mean_distance_from_an_empty_site_of_O_to_its_neighbours_Å": [2.102, 2.118, 2.132, 2.144, 2.155]}, "(-2/-3)_between_different_centres_above_the_valence_band_eV": [5.187, 5.164, 5.144, 5.13, 5.127]}, "uniaxial_stress_along_[1 0 0]": {"strain_%": [-1.0, 0.0, 1.0], "stress_GPa": [-2.48, 0.0, 2.59], "volume_change_per_unit_strain": 0.49, "band_gap_eV": [5.737, 5.718, 5.7], "charge_-2": {"change_in_formation_energy_meV": [92, 0, -103], "mean_distance_from_an_empty_site_of_Hf_to_its_neighbours_Å": [2.338, 2.341, 2.345], "mean_distance_from_an_empty_site_of_O_to_its_neighbours_Å": [2.257, 2.254, 2.253]}, "charge_-3": {"change_in_formation_energy_meV": [151, 0, -159], "mean_distance_from_an_empty_site_of_Hf_to_its_neighbours_Å": [2.344, 2.347, 2.354], "mean_distance_from_an_empty_site_of_O_to_its_neighbours_Å": [2.131, 2.132, 2.134]}, "(-2/-3)_between_different_centres_above_the_valence_band_eV": [5.202, 5.144, 5.088]}}, "run_times": ["HSE06 relaxation and search for lower states of the perfect supercell, in the DFT code (144 atoms): 42 s on one H200.", "HSE06 relaxation and search for lower states, in the DFT code, 2 runs (142 atoms): 42 to 45 s each on one H200.", "HSE06 relaxations and searches for lower states under strain of the perfect supercell, in the DFT code, 2 runs (144 atoms): 76 to 92 s each on one H200.", "HSE06 relaxations and searches for lower states under strain of the perfect supercell, in the DFT code (144 atoms): 138 s on one H100.", "HSE06 relaxations and searches for lower states under strain, in the DFT code (142 atoms): 278 s on one H100.", "HSE06 relaxations and searches for lower states under strain, in the DFT code (142 atoms): 260 s on one H200.", "DD-r²SCAN relaxation and search for lower states of the perfect supercell, in the DFT code (144 atoms): 56 s on one H200.", "DD-r²SCAN relaxation and search for lower states, in the DFT code, 2 runs (142 atoms): 62 to 64 s each on one H200.", "r²SCAN relaxation and search for lower states of the perfect supercell, in the DFT code (144 atoms): 178 s on 16 vCPUs (AMD EPYC).", "r²SCAN relaxation and search for lower states, in the DFT code, 2 runs (142 atoms): 126 to 189 s each on 16 vCPUs (AMD EPYC)."]}